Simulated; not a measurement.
{"material": "I4/mcm Fe₂B(001) on P-42₁m AgYTe₂(001)", "family": "metals on semiconductors and insulators", "design": {"substrate": "AgYTe2", "film": "Fe2B", "fit": 1}, "method": "One abrupt interface between two stoichiometric slabs in vacuum, at 0 K, with the film strained to the substrate. Indices are on the axes of each space group's standard setting. Each crystal was relaxed beforehand in r²SCAN+rVV10 in VASP. The learned potential PET-MAD ranked its faces and endings, and with D3 chose the arrangement, and but for magnetic metals and some other magnets set the film's thinning and inner displacements and each slab's far face, which DFT holds as they are. r²SCAN+rVV10 in our DFT code (PAW, 480 eV, dipole correction) relaxed up to 6 Å on each side of the interface, and the same atoms of each slab alone, for up to three pairs of endings. The values are those of the pair with the highest work of separation less the cost of its two cuts, which is the potential's less what the bare slabs gain in DFT. Band edges are those of the unstrained bulk crystals in HSE06, plus any spin–orbit shift from r²SCAN in VASP, lined up by the atoms' potentials in each slab's middle, and followed to the interface along any field there.", "check_against_measurements": {"summary": "The barriers were compared with published measurements on 249 pairs, whatever face was measured and with a pair's two barriers related by its measured gap, and were 0.45 eV off for electrons and 0.53 for holes (root mean square), with the largest misses on wide gaps. Their differences between two substrates under one metal beat predicting none, though for electrons only narrowly without the gaps of over 5 eV, but those between two metals on one substrate didn't: they were 0.44 eV off against 0.38, though 70% of those measured at 0.2 eV or more had the right sign. The works were compared with those of 62 pairs, mostly from liquid drops on ceramics or glass and then raised by 28% (the median by which the solid metals' calculated surface energies exceed their liquids' measured surface tensions), and were 0.76 J/m² too high on average, most of all on nitrides, SiC and diamond, and their differences were worse than predicting none (1.04 against 0.54 J/m²). The dipole is unchecked. Where two metals' barriers were calculated to differ by 0.65 eV or more, the measured difference was typically a third of that, so a ranking of metals is the calculation's, and may not hold in real contacts. The 25 electron barriers that were calculated at 0.6 eV or less, with 1.5 eV or more for holes, were 0.5 eV too low on average. About a fifth of the library was added after this comparison: most of its magnets, ordered alloys and semimetals, every crystal of over 24 atoms, and those with Pr, Nd or a noble gas. Eleven electron barriers with those metals, seven of them Cr's, were then 0.77 eV off, or 0.43 without Cr on BN, which was 2.2 eV too low. Three more were stopped unfinished.", "properties": {"electron barrier": {"bar": "missed, with an error in a change of substrate of 0.63 eV, against a bar of 0.40 and 1.31 for predicting no change", "least_change_taken_as_resolved": "0.65 eV"}, "hole barrier": {"bar": "missed, with an error in a change of substrate of 0.80 eV, against a bar of 0.40 and 1.71 for predicting no change", "least_change_taken_as_resolved": "0.8 eV"}}, "failed": {"a barrier's change between two metals on one substrate": "an error of 0.44 eV, against a bar of 0.40 and 0.38 for predicting no change", "work of separation": "an error in a change of 1.04 J/m², against a bar of 0.45 and 0.54 for predicting no change"}}, "known_limit": "Against measurements of liquid metals on crystals with a gap, this method's works of separation did worse than predicting no change. They are those of ideal, clean faces, and can be many times the measured ones, above all on diamond, SiC and nitrides.", "warnings": ["Nothing tests how far the two crystals would react in time, or whether this interface could be grown. Other faces, endings or oxygen contents can give very different values."], "caution": "Some of these results are doubtful; see the notes after them.", "substrate": {"formula": "AgYTe2", "space_group": "P-42_1m", "lattice_lengths_A": [7.124, 7.124, 4.634], "face": "(001)", "cells_in_the_ending": 1, "outer_planes_before_relaxing": "Te₂, Y at 0.4 Å, Ag₂ at 1.3 Å, Y at 2.3 Å", "on_the_relaxed_bare_face": "each element's outermost atom lies at a depth of 0.0 Å for Te, 0.9 Å for Y and 1.4 Å for Ag", "hse06_gap_eV": 1.44, "r2scan_rvv10_gap_without_spin_orbit_coupling_eV": 1.08, "spin_orbit_coupling_included": true, "bare_ionisation_energy_eV": 5.09, "bare_electron_affinity_eV": 3.65}, "film": {"formula": "Fe2B", "space_group": "I4/mcm", "lattice_lengths_A": [5.081, 5.081, 4.226], "face": "(001)", "cells_in_the_ending": 1, "outer_planes_before_relaxing": "B, Fe₄ at 1.1 Å, B₂ at 2.1 Å (the cut goes through a plane of B₂, and leaves it partly filled, with B)", "on_the_relaxed_bare_face": "each element's outermost atom lies at a depth of 0.0 Å for B and 0.7 Å for Fe", "note": "The lattice lengths are the unstrained crystal's, and the bare levels the strained film's.", "bare_work_function_eV": 5.3}, "fit": "2 cells of Fe₂B(001) on 1 of AgYTe₂(001), with [110] along [100], in 50.8 Å² and 112 atoms; the film is strained by −0.9% and −0.9% in the plane and +0.9% along its normal", "values": {"electron_barrier_eV": 0.31, "hole_barrier_eV": 1.12, "work_of_separation_J_per_m2": 1.39, "shortest_distance_across_A": 2.5, "interface_dipole_eV": 1.34}, "standard_errors": {}, "definitions": {"electron_barrier_eV": "The substrate's conduction edge less the Fermi level.", "hole_barrier_eV": "The Fermi level less the substrate's valence edge.", "work_of_separation_J_per_m2": "The energy to part the interface into two relaxed slabs, with the film still strained.", "shortest_distance_across_A": "The shortest distance between an atom of the substrate and one of the film.", "interface_dipole_eV": "How far joining raises the film's levels against the substrate's, from where a common vacuum level puts them."}, "search": ["the learned potential PET-MAD, with D3's dispersion, relaxed 30 placings of 3 pairs of endings, and has a work of separation of 2.09 J/m² for this one", "AgYTe₂ ends, before relaxing and in one cell of its face, in Te₂, Y at 0.4 Å, Ag₂ at 1.3 Å, Y at 2.3 Å", "Fe₂B ends, before relaxing and in one cell of its face, in B, Fe₄ at 1.1 Å, B₂ at 2.1 Å (the cut goes through a plane of B₂, and leaves it partly filled, with B)", "the potential has no spin, and was given Cr in place of Fe", "in the search, ferromagnetic Fe₂B kept its bulk's structure throughout"], "other_endings": ["in the same DFT with Fe₂B ending in B₂, Fe₄ at 1.1 Å, B₂ at 2.1 Å, which ranks 0.05 J/m² behind: electron barrier 0.51 eV, hole barrier 0.93 eV, dipole +1.25 eV and work of separation 0.99 J/m², with a bare work function of 5.41 eV for Fe₂B and B–Te nearest across (its joined cell's furthest atom, of Ag, moved 2.09 Å; less sure, for a rearranged joined cell)", "in the same DFT with Fe₂B ending in Fe₄, B₂ at 1.1 Å, Fe₄ at 2.1 Å, which ranks 0.17 J/m² behind: electron barrier 0.41 eV, hole barrier 1.02 eV, dipole +0.77 eV and work of separation 1.64 J/m², with a bare work function of 4.83 eV for Fe₂B and Fe–Te nearest across (its joined cell's furthest atom, of Ag, moved 1.48 Å; less sure, for a rearranged joined cell)"], "bonding": "shortest distance across 2.50 Å (B–Ag, the film's atom first); contacts within 1.17 times their covalent radii and 0.7 Å of both atoms' shortest: B–Ag 2.0 per nm² at 2.50 Å, B–Te 2.0 per nm² at 2.50 Å, Fe–Te 13.8 per nm² at 2.62–3.02 Å, Fe–Y 5.9 per nm² at 2.64–3.28 Å, Fe–Ag 5.9 per nm² at 2.69–2.91 Å, B–Y 2.0 per nm² at 2.74 Å", "structure": {"cell_A": [[7.124, 0.0, 0.0], [0.0, 7.124, 0.0], [0.0, 0.0, 50.4]], "symbols": "Te Te Y Ag Ag Y Te Te Te Te Y Ag Ag Y Te Te Te Te Y Ag Ag Y Te Te Te Te Y Ag Ag Y Te Te Te Te Y Ag Ag Y Te Te B Fe Fe Fe Fe B B Fe Fe Fe Fe B B Fe Fe Fe Fe B B Fe Fe Fe Fe B B Fe Fe Fe Fe B B Fe Fe Fe Fe B B Fe Fe Fe Fe B B Fe Fe Fe Fe B B Fe Fe Fe Fe B B Fe Fe Fe Fe B B Fe Fe Fe Fe B B Fe Fe Fe Fe B", "substrate_atoms": 40, "positions_from_the_learned_potential_A": [[2.02, 1.55, 7.64], [5.11, 5.59, 7.64], [7.12, 3.57, 8.5], [0.0, 0.0, 9.0], [3.56, 3.57, 9.0], [3.56, 0.0, 9.81], [1.51, 5.08, 10.47], [5.61, 2.05, 10.47], [2.12, 1.44, 12.34], [5.0, 5.68, 12.34], [0.0, 3.56, 12.73], [0.0, 0.0, 13.66], [3.56, 3.56, 13.66], [3.56, 0.0, 14.6], [1.44, 5.0, 14.99], [5.68, 2.12, 14.99], [2.12, 1.44, 16.97], [5.0, 5.68, 16.97], [0.0, 3.56, 17.36], [0.0, 0.0, 18.3], [3.56, 3.56, 18.3], [3.56, 0.0, 19.24], [1.44, 5.0, 19.62], [5.68, 2.12, 19.62], [2.12, 1.44, 21.61], [5.0, 5.68, 21.61], [0.0, 3.56, 21.99], [0.0, 0.0, 22.93], [3.56, 3.56, 22.93], [3.56, 0.0, 23.87], [1.46, 5.01, 24.23], [5.68, 2.11, 24.25], [2.29, 1.52, 26.31], [4.87, 5.47, 26.27], [0.08, 3.54, 26.46], [0.02, 7.08, 26.1], [3.9, 4.05, 28.62], [4.2, 0.35, 28.51], [1.25, 5.36, 28.74], [6.56, 2.29, 29.13], [6.51, 2.42, 42.76], [5.92, 4.2, 41.69], [7.1, 0.64, 41.69], [1.16, 5.39, 41.69], [4.73, 6.58, 41.69], [6.51, 5.98, 40.62], [6.51, 2.42, 40.62], [5.92, 0.64, 39.56], [7.1, 4.2, 39.56], [4.73, 5.39, 39.56], [1.16, 6.58, 39.56], [2.94, 5.98, 38.49], [6.51, 5.98, 38.49], [5.92, 4.2, 37.43], [7.1, 0.64, 37.43], [1.16, 5.39, 37.43], [4.73, 6.58, 37.43], [6.51, 5.98, 36.36], [2.94, 5.98, 36.36], [5.92, 0.64, 35.29], [7.1, 4.2, 35.29], [4.73, 5.39, 35.29], [1.16, 6.58, 35.29], [2.94, 5.98, 34.23], [6.51, 5.98, 34.23], [5.92, 4.2, 33.16], [7.1, 0.64, 33.16], [1.16, 5.39, 33.16], [4.73, 6.58, 33.16], [6.51, 5.98, 32.09], [2.94, 5.98, 32.09], [5.92, 0.64, 31.03], [7.1, 4.2, 31.03], [4.73, 5.39, 31.03], [1.16, 6.58, 31.03], [6.51, 5.98, 29.96], [2.94, 5.98, 42.76], [2.35, 0.64, 41.69], [3.54, 4.2, 41.69], [4.73, 1.83, 41.69], [1.16, 3.01, 41.69], [2.94, 2.42, 40.62], [2.94, 5.98, 40.62], [2.35, 4.2, 39.56], [3.54, 0.64, 39.56], [1.16, 1.83, 39.56], [4.73, 3.01, 39.56], [6.51, 2.42, 38.49], [2.94, 2.42, 38.49], [2.35, 0.64, 37.43], [3.54, 4.2, 37.43], [4.73, 1.83, 37.43], [1.16, 3.01, 37.43], [2.94, 2.42, 36.36], [6.51, 2.42, 36.36], [2.35, 4.2, 35.29], [3.54, 0.64, 35.29], [1.16, 1.83, 35.29], [4.73, 3.01, 35.29], [6.51, 2.42, 34.23], [2.94, 2.42, 34.23], [2.35, 0.64, 33.16], [3.54, 4.2, 33.16], [4.73, 1.83, 33.16], [1.16, 3.01, 33.16], [2.94, 2.42, 32.09], [6.51, 2.42, 32.09], [2.35, 4.2, 31.03], [3.54, 0.64, 31.03], [1.16, 1.83, 31.03], [4.73, 3.01, 31.03], [2.94, 2.42, 29.96]], "relaxed_positions_A": [[2.02, 1.55, 7.64], [5.11, 5.59, 7.64], [7.12, 3.57, 8.5], [0.0, 0.0, 9.0], [3.56, 3.57, 9.0], [3.56, 0.0, 9.81], [1.51, 5.08, 10.47], [5.61, 2.05, 10.47], [2.12, 1.44, 12.34], [5.0, 5.68, 12.34], [0.0, 3.56, 12.73], [0.0, 0.0, 13.66], [3.56, 3.56, 13.66], [3.56, 0.0, 14.6], [1.44, 5.0, 14.99], [5.68, 2.12, 14.99], [2.12, 1.44, 16.97], [5.0, 5.68, 16.97], [0.0, 3.56, 17.36], [0.0, 0.0, 18.3], [3.56, 3.56, 18.3], [3.56, 0.0, 19.24], [1.44, 5.0, 19.62], [5.68, 2.12, 19.62], [2.12, 1.44, 21.61], [5.0, 5.68, 21.61], [0.0, 3.56, 21.99], [0.0, 0.0, 22.93], [3.56, 3.56, 22.93], [3.56, 0.0, 23.87], [1.45, 5.04, 24.2], [5.7, 2.11, 24.23], [2.32, 1.62, 26.19], [4.85, 5.53, 26.29], [0.05, 3.6, 26.47], [-0.01, 7.19, 26.36], [4.0, 3.97, 28.61], [3.82, 0.32, 28.57], [1.23, 5.4, 28.7], [6.43, 2.03, 28.85], [6.51, 2.42, 42.74], [5.92, 4.2, 41.68], [7.1, 0.63, 41.68], [1.17, 5.39, 41.68], [4.73, 6.57, 41.68], [6.51, 5.98, 40.61], [6.51, 2.42, 40.61], [5.92, 0.63, 39.54], [7.1, 4.2, 39.54], [4.73, 5.39, 39.54], [1.17, 6.57, 39.54], [2.95, 5.98, 38.48], [6.51, 5.98, 38.48], [5.92, 4.2, 37.41], [7.1, 0.63, 37.41], [1.17, 5.39, 37.41], [4.73, 6.57, 37.41], [6.51, 5.98, 36.34], [2.95, 5.98, 36.34], [5.92, 0.65, 35.28], [7.1, 4.19, 35.27], [4.72, 5.37, 35.28], [1.18, 6.58, 35.28], [2.95, 5.97, 34.18], [6.51, 5.98, 34.27], [5.93, 4.22, 33.12], [7.09, 0.61, 33.14], [1.15, 5.38, 33.16], [4.75, 6.57, 33.17], [6.52, 5.98, 32.07], [2.94, 5.97, 32.22], [5.94, 0.63, 31.01], [7.06, 4.14, 30.92], [4.68, 5.45, 31.02], [1.23, 6.57, 31.06], [6.47, 6.0, 30.23], [2.95, 5.98, 42.74], [2.36, 0.63, 41.68], [3.54, 4.2, 41.68], [4.73, 1.82, 41.68], [1.17, 3.01, 41.68], [2.95, 2.42, 40.61], [2.95, 5.98, 40.61], [2.36, 4.2, 39.54], [3.54, 0.63, 39.54], [1.17, 1.82, 39.54], [4.73, 3.01, 39.54], [6.51, 2.42, 38.48], [2.95, 2.42, 38.48], [2.36, 0.63, 37.41], [3.54, 4.2, 37.41], [4.73, 1.82, 37.41], [1.17, 3.01, 37.41], [2.95, 2.42, 36.34], [6.51, 2.42, 36.34], [2.35, 4.21, 35.28], [3.56, 0.62, 35.29], [1.16, 1.83, 35.28], [4.74, 3.01, 35.27], [6.51, 2.42, 34.16], [2.95, 2.43, 34.28], [2.34, 0.67, 33.2], [3.54, 4.17, 33.13], [4.7, 1.84, 33.14], [1.2, 3.01, 33.11], [2.95, 2.45, 32.01], [6.51, 2.41, 32.2], [2.46, 4.27, 30.88], [3.46, 0.58, 31.17], [1.12, 1.86, 30.96], [4.81, 2.94, 30.96], [2.97, 2.35, 30.2]], "largest_force_eV_per_A": 0.079}, "notes_on_the_results": {"warnings": ["The joined cell has rearranged, moving an atom of Ag in AgYTe₂ by 1.2 Å, and another search could end elsewhere."]}, "run_times": ["structure search with the learned potential PET-MAD and D3 (112 atoms): 366 s on 16 vCPUs (AMD EPYC).", "r²SCAN+rVV10 potentials and edges of a bulk crystal in our DFT code (8 atoms): 6 s on 16 vCPUs (AMD EPYC).", "HSE06 band edges of a bulk crystal in our DFT code (8 atoms): 19 s on 16 vCPUs (AMD EPYC).", "r²SCAN+rVV10 relaxation of a slab in our DFT code, 7 runs (40 to 112 atoms): 24 to 1,345 s each on 16 vCPUs (AMD EPYC, Intel Xeon).", "r²SCAN+rVV10 single point of a slab in our DFT code, 3 runs (112 atoms): 532 to 1,091 s each on 60 vCPUs (Intel Xeon).", "r²SCAN+rVV10 single point of a slab in our DFT code, 4 runs (40 to 72 atoms): 83 to 218 s each on 16 vCPUs (AMD EPYC)."]}